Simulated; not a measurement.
{"formula": "Y2GeMoO8", "space_group": "I-4", "property": "band gap", "method": {"name": "HSE06, without phonons or spin–orbit coupling, but for the values that name the coupling", "program": "dft", "known_error": "In our tests on 25 oxides of early transition metals to which it gave 2 to 4 eV, HSE06 missed the measured gap, mostly an edge of absorption, by 0.4 eV on average, and was usually too wide."}, "notes": ["HSE06's band edges were sought on its k-mesh, at points where the ground state's bands lie at or near their edges, and where its own levels pointed to a narrower gap. So a place that symmetry doesn't fix is usually taken from those bands, and is only rough.", "Coordinates of k are in the reciprocal axes of the conventional cell."], "structure": {"cell": {"a": 5.093, "c": 11.037}, "sites": [["Y", "2a", 0, 0, 0], ["Y", "2c", 0, 0.5, 0.25], ["Ge", "2b", 0, 0, 0.5], ["Mo", "2d", 0, 0.5, 0.75], ["O", "8g", 0.1559, 0.2418, 0.8318], ["O", "8g", 0.1671, 0.7575, 0.4134]], "relaxed_in": "r²SCAN", "starting_structure": "a guess, made by putting other elements into another crystal's structure, and relaxing or resizing it with learned potentials"}, "values": {"band_gap_eV": 3.88, "gap_type": "indirect", "valence_top_at": "near k = (0.09, 0.53, 0.02)", "conduction_bottom_at": "zone-boundary point k = (0.5, 0.5, 0)", "least_direct_gap_eV": 4.03, "least_direct_gap_at": "zone-boundary point k = (0, 0, 1)", "band_gap_with_spin_orbit_eV": 3.88}, "ground_state": {"method": "r²SCAN", "program": "dft", "energy_above_hull_meV_per_atom": 0, "band_gap_eV": 2.8, "magnetic_order": "none"}, "notes_on_the_results": {"notes": ["Spin–orbit coupling doesn't change the gap in r²SCAN on this structure, and so is taken not to change HSE06's."]}, "run_times": {"this_property": ["HSE06 single point with band energies (12 atoms, 75 k-points, bands at 6 k-points): 29 s on 16 vCPUs (AMD EPYC).", "r²SCAN+SOC single point with band energies (12 atoms, 75 k-points, with a search for the band edges over many further k-points): 21 s on 16 vCPUs (AMD EPYC).", "Together these used 13 vCPU-minutes.", "Of these, the runs added for a study of the band edges with spin–orbit coupling (methods run: r²SCAN+SOC) used 5.6 vCPU-minutes.", "A calculation may also rest on runs that weren't added for it."]}}